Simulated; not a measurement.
{"material": "Fm-3m Rb₂Se(111) on Cmcm BaPdS₂(110)", "family": "junctions of semiconductors and insulators", "design": {"substrate": "BaPdS2", "film": "Rb2Se", "fit": 1}, "method": "One abrupt interface between two stoichiometric slabs in vacuum, at 0 K, with the film strained to the substrate. Indices are on the axes of each space group's standard setting. Each crystal was relaxed beforehand in r²SCAN+rVV10 in VASP. The learned potential PET-MAD ranked its faces and endings, and with D3 chose the arrangement, and but for magnetic metals and some other magnets set the film's thinning and inner displacements and each slab's far face, which DFT holds as they are. r²SCAN+rVV10 in our DFT code (PAW, 480 eV, dipole correction) relaxed up to 6 Å on each side of the interface, and the same atoms of each slab alone, for up to three pairs of endings. The values are those of the pair with the highest work of separation less the cost of its two cuts, which is the potential's less what the bare slabs gain in DFT. Band edges are those of the unstrained bulk crystals in HSE06, plus any spin–orbit shift from r²SCAN in VASP, lined up by the atoms' potentials in each slab's middle, and followed to the interface along any field there.", "check_against_measurements": {"summary": "The valence offsets were compared with published measurements on 103 pairs, whatever face was measured, and the conduction offsets on 40, many of them derived from measured gaps. They were 0.91 and 0.93 eV off (root mean square). Half of the valence offsets were within 0.38 eV, but 19 missed by over 1 eV, and the worst by 3.9 eV. Sorted afterwards, those with a face that is said to be made neutral by a partly filled plane, or with a warning of a field, did no better than predicting no change, and those with a gap of over 6 eV were about 1.2 eV off. The work and the dipole are unchecked. About a fifth of the library was added after this comparison: most of its magnets, ordered alloys and semimetals, every crystal of over 24 atoms, and those with Pr, Nd or a noble gas.", "properties": {"valence offset": {"bar": "missed, with a mean error in a change of 0.92 eV, against a bar of 0.35 and 1.76 for predicting no change", "least_change_taken_as_resolved": "0.95 eV"}, "conduction offset": {"bar": "missed, with a mean error in a change of 0.70 eV, against a bar of 0.35 and 1.42 for predicting no change", "least_change_taken_as_resolved": "0.95 eV"}}}, "known_limit": "Our DFT code often warns that a k-mesh, which is shifted off Γ, lacks the crystal's symmetry. For 107 bulk crystals with that warning, the HSE06 gaps were within 0.1 eV of VASP's. Its effect on the slabs is untested.", "warnings": ["Nothing tests how far the two crystals would react in time, or whether this interface could be grown. Other faces, endings or oxygen contents can give very different values."], "caution": "Some of these results are doubtful; see the notes after them.", "substrate": {"formula": "BaPdS2", "space_group": "Cmcm", "lattice_lengths_A": [6.777, 10.667, 5.605], "face": "(110)", "cells_in_the_ending": 1, "outer_planes_before_relaxing": "BaS, S at 1.2 Å, Pd₂ at 2.0 Å, S at 2.8 Å", "on_the_relaxed_bare_face": "each element's outermost atom lies at a depth of 0.0 Å for S, 0.2 Å for Ba and 1.9 Å for Pd", "hse06_gap_eV": 1.2, "r2scan_rvv10_gap_without_spin_orbit_coupling_eV": 0.33, "spin_orbit_coupling_included": true, "bare_ionisation_energy_eV": 4.14, "bare_electron_affinity_eV": 2.94}, "film": {"formula": "Rb2Se", "space_group": "Fm-3m", "lattice_lengths_A": [7.993, 7.993, 7.993], "face": "(111)", "cells_in_the_ending": 1, "outer_planes_before_relaxing": "Rb, Se at 1.2 Å, Rb at 2.3 Å", "on_the_relaxed_bare_face": "each element's outermost atom lies at a depth of 0.0 Å for Rb and 1.2 Å for Se", "note": "The lattice lengths are the unstrained crystal's, and the bare levels the strained film's.", "hse06_gap_eV": 2.63, "r2scan_rvv10_gap_without_spin_orbit_coupling_eV": 2.12, "spin_orbit_coupling_included": true, "bare_ionisation_energy_eV": 3.29, "bare_electron_affinity_eV": 0.66}, "fit": "4 cells of Rb₂Se(111) on 3 of BaPdS₂(110), with [10-1] along [001], in 106.2 Å² and 144 atoms; the film is strained by −0.8% and −3.2% in the plane and +2.0% along its normal", "values": {"valence_offset_eV": -0.06, "conduction_offset_eV": 1.37, "work_of_separation_J_per_m2": 0.37, "shortest_distance_across_A": 3.11, "interface_dipole_eV": -0.91, "alignment": "between types I and II, as the two valence edges are nearly level"}, "standard_errors": {}, "definitions": {"valence_offset_eV": "The film's valence edge less the substrate's.", "conduction_offset_eV": "The film's conduction edge less the substrate's.", "work_of_separation_J_per_m2": "The energy to part the interface into two relaxed slabs, with the film still strained.", "shortest_distance_across_A": "The shortest distance between an atom of the substrate and one of the film.", "interface_dipole_eV": "How far joining raises the film's levels against the substrate's, from where a common vacuum level puts them."}, "search": ["the learned potential PET-MAD, with D3's dispersion, relaxed 32 placings, and has a work of separation of 0.41 J/m² for this one", "BaPdS₂ ends, before relaxing and in one cell of its face, in BaS, S at 1.2 Å, Pd₂ at 2.0 Å, S at 2.8 Å", "Rb₂Se ends, before relaxing and in one cell of its face, in Rb, Se at 1.2 Å, Rb at 2.3 Å"], "other_endings": [], "bonding": "shortest distance across 3.11 Å (Rb–S, the film's atom first); contacts within 1.17 times their covalent radii and 0.7 Å of both atoms' shortest: Rb–S 8.5 per nm² at 3.11–3.71 Å, Se–Ba 2.8 per nm² at 3.27–3.76 Å, Rb–Ba 2.8 per nm² at 3.45–3.72 Å, Rb–Pd 3.8 per nm² at 3.61–3.74 Å", "structure": {"cell_A": [[5.605, 0.0, 0.0], [0.0, 18.956, 0.0], [0.0, 0.0, 53.76]], "symbols": "Ba S S Pd Pd S S Ba Ba S S Pd Pd S S Ba Ba S S Pd Pd S S Ba Ba S S Pd Pd S S Ba Ba S S Pd Pd S S Ba Ba S S Pd Pd S S Ba Ba S S Pd Pd S S Ba Ba S S Pd Pd S S Ba Ba S S Pd Pd S S Ba Ba S S Pd Pd S S Ba Ba S S Pd Pd S S Ba Ba S S Pd Pd S S Ba Rb Se Rb Rb Se Rb Rb Se Rb Rb Se Rb Rb Se Rb Rb Se Rb Rb Se Rb Rb Se Rb Rb Se Rb Rb Se Rb Rb Se Rb Rb Se Rb Rb Se Rb Rb Se Rb Rb Se Rb Rb Se Rb", "substrate_atoms": 96, "positions_from_the_learned_potential_A": [[4.21, 1.13, 7.22], [4.2, 4.35, 7.01], [1.4, 6.27, 8.04], [2.8, 4.51, 8.89], [0.01, 4.5, 8.89], [4.21, 2.8, 9.76], [1.4, 4.59, 10.84], [1.4, 1.38, 10.94], [4.2, 4.12, 12.65], [4.2, 0.94, 12.74], [1.4, 2.68, 13.84], [2.8, 0.95, 14.65], [0.0, 0.95, 14.65], [4.2, 5.54, 15.45], [1.4, 0.96, 16.56], [1.4, 4.1, 16.65], [4.2, 0.49, 18.37], [4.2, 3.63, 18.46], [1.4, 5.36, 19.56], [2.8, 3.63, 20.37], [0.0, 3.63, 20.37], [4.2, 1.9, 21.17], [1.4, 3.64, 22.28], [1.4, 0.46, 22.37], [4.2, 3.18, 24.08], [4.15, 6.29, 24.23], [1.38, 1.76, 25.22], [2.76, 0.01, 26.06], [5.56, 0.02, 26.03], [4.21, 4.57, 27.05], [1.31, 0.16, 27.91], [1.44, 3.26, 27.85], [4.21, 7.45, 7.22], [4.2, 10.67, 7.01], [1.4, 12.59, 8.04], [2.8, 10.83, 8.89], [0.01, 10.82, 8.89], [4.21, 9.11, 9.76], [1.4, 10.91, 10.84], [1.4, 7.7, 10.94], [4.2, 10.44, 12.65], [4.2, 7.26, 12.74], [1.4, 9.0, 13.84], [2.8, 7.27, 14.65], [0.0, 7.27, 14.65], [4.2, 11.86, 15.45], [1.4, 7.27, 16.56], [1.4, 10.42, 16.65], [4.2, 6.81, 18.37], [4.2, 9.95, 18.46], [1.4, 11.68, 19.56], [2.8, 9.95, 20.37], [0.0, 9.95, 20.37], [4.2, 8.22, 21.17], [1.4, 9.96, 22.28], [1.4, 6.78, 22.37], [4.19, 9.48, 24.08], [4.26, 12.62, 24.13], [1.39, 8.08, 25.35], [2.78, 6.34, 26.18], [5.57, 6.35, 26.16], [4.2, 10.93, 26.92], [1.34, 6.48, 28.05], [1.3, 9.91, 28.01], [4.21, 13.77, 7.22], [4.2, 16.99, 7.01], [1.4, 18.91, 8.04], [2.8, 17.15, 8.89], [0.01, 17.14, 8.89], [4.21, 15.43, 9.76], [1.4, 17.22, 10.84], [1.4, 14.02, 10.94], [4.2, 16.76, 12.65], [4.2, 13.58, 12.74], [1.4, 15.32, 13.84], [2.8, 13.59, 14.65], [0.0, 13.59, 14.65], [4.2, 18.18, 15.45], [1.4, 13.59, 16.56], [1.4, 16.73, 16.65], [4.2, 13.12, 18.37], [4.2, 16.27, 18.46], [1.4, 18.0, 19.56], [2.8, 16.27, 20.37], [0.0, 16.27, 20.37], [4.2, 14.54, 21.17], [1.4, 16.28, 22.28], [1.4, 13.1, 22.37], [4.22, 15.82, 24.06], [4.16, 18.93, 24.11], [1.43, 14.44, 25.25], [2.86, 12.72, 26.05], [0.05, 12.7, 26.07], [4.2, 17.24, 26.92], [1.5, 12.9, 27.93], [1.52, 16.04, 28.0], [3.05, 12.41, 46.75], [3.05, 15.59, 45.48], [0.25, 14.02, 44.22], [3.05, 15.55, 41.95], [0.25, 13.99, 40.74], [3.05, 12.43, 39.53], [0.24, 13.97, 37.25], [3.05, 12.41, 36.03], [3.05, 15.59, 34.82], [2.71, 12.23, 32.28], [2.93, 15.69, 31.08], [4.39, 13.19, 29.41], [0.24, 7.67, 46.75], [0.25, 10.85, 45.48], [3.05, 9.28, 44.22], [0.24, 10.81, 41.95], [3.05, 9.25, 40.74], [0.25, 7.69, 39.53], [3.05, 9.23, 37.25], [0.25, 7.67, 36.03], [0.25, 10.85, 34.82], [0.24, 7.74, 32.66], [0.04, 10.54, 31.03], [4.08, 7.79, 29.2], [3.05, 2.93, 46.75], [3.05, 6.11, 45.48], [0.25, 4.54, 44.22], [3.05, 6.07, 41.95], [0.25, 4.51, 40.74], [3.05, 2.95, 39.53], [0.24, 4.49, 37.25], [3.05, 2.93, 36.03], [3.05, 6.11, 34.82], [3.3, 2.87, 32.61], [2.95, 6.06, 31.66], [0.1, 4.8, 30.63], [0.24, 17.15, 46.75], [0.25, 1.37, 45.48], [3.05, 18.76, 44.22], [0.24, 1.33, 41.95], [3.05, 18.73, 40.74], [0.25, 17.17, 39.53], [3.05, 18.71, 37.25], [0.25, 17.15, 36.03], [0.25, 1.37, 34.82], [0.27, 17.19, 32.34], [0.65, 1.63, 31.22], [3.77, 18.91, 29.83]], "relaxed_positions_A": [[4.21, 1.13, 7.22], [4.2, 4.35, 7.01], [1.4, 6.27, 8.04], [2.8, 4.51, 8.89], [0.01, 4.5, 8.89], [4.21, 2.8, 9.76], [1.4, 4.59, 10.84], [1.4, 1.38, 10.94], [4.2, 4.12, 12.65], [4.2, 0.94, 12.74], [1.4, 2.68, 13.84], [2.8, 0.95, 14.65], [0.0, 0.95, 14.65], [4.2, 5.54, 15.45], [1.4, 0.96, 16.56], [1.4, 4.1, 16.65], [4.2, 0.49, 18.37], [4.2, 3.63, 18.46], [1.4, 5.36, 19.56], [2.8, 3.63, 20.37], [0.0, 3.63, 20.37], [4.2, 1.9, 21.17], [1.4, 3.64, 22.28], [1.4, 0.46, 22.37], [4.2, 3.17, 24.11], [4.15, 6.29, 24.23], [1.38, 1.75, 25.23], [2.77, 0.0, 26.05], [5.56, 0.02, 26.04], [4.2, 4.58, 27.05], [1.32, 0.13, 27.89], [1.45, 3.24, 27.9], [4.21, 7.45, 7.22], [4.2, 10.67, 7.01], [1.4, 12.59, 8.04], [2.8, 10.83, 8.89], [0.01, 10.82, 8.89], [4.21, 9.11, 9.76], [1.4, 10.91, 10.84], [1.4, 7.7, 10.94], [4.2, 10.44, 12.65], [4.2, 7.26, 12.74], [1.4, 9.0, 13.84], [2.8, 7.27, 14.65], [0.0, 7.27, 14.65], [4.2, 11.86, 15.45], [1.4, 7.27, 16.56], [1.4, 10.42, 16.65], [4.2, 6.81, 18.37], [4.2, 9.95, 18.46], [1.4, 11.68, 19.56], [2.8, 9.95, 20.37], [0.0, 9.95, 20.37], [4.2, 8.22, 21.17], [1.4, 9.96, 22.28], [1.4, 6.78, 22.37], [4.19, 9.48, 24.1], [4.27, 12.62, 24.13], [1.38, 8.06, 25.35], [2.78, 6.33, 26.18], [5.57, 6.34, 26.15], [4.2, 10.93, 26.91], [1.34, 6.45, 28.03], [1.3, 9.89, 28.03], [4.21, 13.77, 7.22], [4.2, 16.99, 7.01], [1.4, 18.91, 8.04], [2.8, 17.15, 8.89], [0.01, 17.14, 8.89], [4.21, 15.43, 9.76], [1.4, 17.22, 10.84], [1.4, 14.02, 10.94], [4.2, 16.76, 12.65], [4.2, 13.58, 12.74], [1.4, 15.32, 13.84], [2.8, 13.59, 14.65], [0.0, 13.59, 14.65], [4.2, 18.18, 15.45], [1.4, 13.59, 16.56], [1.4, 16.73, 16.65], [4.2, 13.12, 18.37], [4.2, 16.27, 18.46], [1.4, 18.0, 19.56], [2.8, 16.27, 20.37], [0.0, 16.27, 20.37], [4.2, 14.54, 21.17], [1.4, 16.28, 22.28], [1.4, 13.1, 22.37], [4.22, 15.83, 24.07], [4.16, 18.93, 24.11], [1.44, 14.42, 25.25], [2.86, 12.71, 26.04], [0.04, 12.69, 26.06], [4.2, 17.23, 26.92], [1.5, 12.87, 27.91], [1.53, 16.03, 28.03], [3.04, 12.42, 46.75], [3.04, 15.59, 45.48], [0.24, 14.03, 44.22], [3.04, 15.56, 41.95], [0.24, 14.0, 40.74], [3.04, 12.44, 39.53], [0.24, 13.98, 37.25], [3.04, 12.42, 36.03], [3.04, 15.59, 34.83], [2.73, 12.22, 32.29], [2.93, 15.7, 31.05], [4.4, 13.18, 29.41], [0.24, 7.68, 46.75], [0.24, 10.85, 45.48], [3.04, 9.29, 44.22], [0.24, 10.82, 41.95], [3.04, 9.26, 40.74], [0.24, 7.7, 39.53], [3.04, 9.24, 37.25], [0.24, 7.68, 36.03], [0.24, 10.86, 34.83], [0.23, 7.75, 32.68], [0.05, 10.53, 30.99], [4.08, 7.78, 29.21], [3.04, 2.94, 46.75], [3.04, 6.11, 45.48], [0.24, 4.55, 44.22], [3.04, 6.08, 41.95], [0.24, 4.52, 40.74], [3.04, 2.96, 39.53], [0.24, 4.5, 37.25], [3.04, 2.94, 36.03], [3.04, 6.12, 34.83], [3.3, 2.87, 32.63], [2.94, 6.07, 31.64], [0.11, 4.81, 30.66], [0.24, 17.15, 46.75], [0.24, 1.37, 45.48], [3.04, 18.77, 44.22], [0.24, 1.34, 41.95], [3.04, 18.73, 40.74], [0.24, 17.17, 39.53], [3.04, 18.72, 37.25], [0.24, 17.16, 36.03], [0.24, 1.38, 34.83], [0.26, 17.18, 32.36], [0.65, 1.62, 31.2], [3.76, 18.9, 29.83]], "largest_force_eV_per_A": 0.038}, "notes_on_the_results": {"warnings": ["The joined cell has rearranged, moving an atom of Rb in Rb₂Se by 2.0 Å, and another search could end elsewhere."]}, "run_times": ["structure search with the learned potential PET-MAD and D3 (144 atoms): 246 s on 16 vCPUs (AMD EPYC).", "r²SCAN+rVV10 potentials and edges of a bulk crystal in our DFT code, 2 runs (3 to 8 atoms): 5 to 9 s each on 16 vCPUs (AMD EPYC, Intel Xeon).", "HSE06 band edges of a bulk crystal in our DFT code, 2 runs (3 to 8 atoms): 5 to 12 s each on 16 vCPUs (AMD EPYC).", "r²SCAN+rVV10 relaxation of a slab in our DFT code, 3 runs (48 to 144 atoms): 44 to 691 s each on 16 vCPUs (AMD EPYC, Intel Xeon).", "r²SCAN+rVV10 single point of a slab in our DFT code, 3 runs (48 to 144 atoms): 28 to 355 s each on 16 vCPUs (AMD EPYC)."]}